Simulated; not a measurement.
{"series": "Adsorption of WF6 on fluorinated crystalline oxides", "what_changes": "the oxide", "about": "These values are gathered from the members' own records, and the series may have further members that aren't given here. A pair of members is compared in the methods that have both. The methods disagree on it if two put it in opposite orders, each by more than any stated margin, and it's otherwise too close to tell if one is within that margin. Signs are counted likewise. A percentage is null where the mean size is within the margin. Agreement between methods doesn't show that they're right.", "quantities": [{"quantity": "adsorption energy, in eV", "methods_and_checks": ["Plane-wave PAW DFT, with one adsorbate in a periodic slab's cell. A learned potential proposed the poses, r²SCAN+rVV10 relaxed the best, and the other functionals took its lowest structure, which they relaxed again on metals and left as it was elsewhere, so another form may be lower in them. Each value is for the lowest structure found in which the adsorbate stays whole, counted from the clean slab and the free adsorbate, and is negative for binding. A member that reacted in every start, or in effect in its lowest structure, is missing. Reactions weren't searched for and no barrier was calculated, so a member with no remark on a lower product may be only metastable too. Members can also differ in their cell, as each one's coverage shows, and unlike surfaces in their slab's thickness and in how fully they're ended."], "members": [{"member": "fluorinated MgO(111), with 13.1 bridging F per nm²", "note": "1.1 per nm²; no bond to the surface; its class is unchecked against measurements", "r²SCAN+rVV10": -0.29, "rev-vdW-DF2": -0.18, "RPBE-D3": -0.31, "HSE06-D3": -0.41, "ωB97M-V": -0.26}, {"member": "fluorinated α-Al₂O₃(0001), with 15.3 bridging F per nm²", "note": "0.7 per nm²; no bond to the surface; its class is unchecked against measurements", "r²SCAN+rVV10": -0.28, "rev-vdW-DF2": -0.19, "RPBE-D3": -0.26, "HSE06-D3": -0.35, "ωB97M-V": -0.27}, {"member": "α-cristobalite SiO₂(101) with 4.9 F per nm²", "note": "0.6 per nm²; no bond to the surface; its class is unchecked against measurements", "r²SCAN+rVV10": -0.33, "rev-vdW-DF2": -0.21, "RPBE-D3": -0.27, "HSE06-D3": -0.34, "ωB97M-V": -0.3}, {"member": "fluorinated wurtzite ZnO(10-10), with 11.9 F per nm²", "note": "0.7 per nm²; W bonded to the surface's O at 1.86 Å, with 1 Zn–O bond of the slab opened; counted from a metastable form of the clean slab; the search also met a lower product of a reaction, at -1.20 eV in r²SCAN+rVV10; its class is unchecked against measurements", "r²SCAN+rVV10": -1.01, "rev-vdW-DF2": -0.08, "RPBE-D3": 0.64, "HSE06-D3": -0.53, "ωB97M-V": -0.83}, {"member": "fluorinated β-Ga₂O₃(010), with 2.9 terminal F and 8.7 bridging F per nm²", "note": "0.7 per nm²; W bonded to the surface's F at 2.02 Å; counted from a metastable form of the clean slab; its class is unchecked against measurements", "r²SCAN+rVV10": -1.1, "rev-vdW-DF2": -0.54, "RPBE-D3": -0.09, "HSE06-D3": -0.83, "ωB97M-V": -1.02}, {"member": "fluorinated rutile GeO₂(110), with 5.6 terminal F and 5.6 bridging F per nm²", "note": "0.9 per nm²; no bond to the surface; its class is unchecked against measurements", "r²SCAN+rVV10": -0.35, "rev-vdW-DF2": -0.22, "RPBE-D3": -0.26, "HSE06-D3": -0.37, "ωB97M-V": -0.34}, {"member": "fluorinated bixbyite Y₂O₃(111), with 3.1 bridging F per nm²", "note": "0.5 per nm²; W bonded to the surface's O at 1.83 Å; its class is unchecked against measurements", "r²SCAN+rVV10": -2.86, "rev-vdW-DF2": -2.24, "RPBE-D3": -1.6, "HSE06-D3": -2.79, "ωB97M-V": -2.83}, {"member": "fluorinated monoclinic ZrO₂(-111), with 18.0 F per nm²", "note": "0.8 per nm²; F bonded to the surface's Zr at 2.47 Å; counted from a metastable form of the clean slab; its class is unchecked against measurements", "r²SCAN+rVV10": -0.51, "rev-vdW-DF2": -0.28, "RPBE-D3": -0.18, "HSE06-D3": -0.53, "ωB97M-V": -0.51}, {"member": "fluorinated bixbyite In₂O₃(111), with 3.4 bridging F per nm²", "note": "0.6 per nm²; W bonded to the surface's O at 1.88 Å, with 1 In–O bond of the slab opened; the search also met a lower product of a reaction, at -2.15 eV in r²SCAN+rVV10; its class is unchecked against measurements", "r²SCAN+rVV10": -1.66, "rev-vdW-DF2": -0.87, "RPBE-D3": -0.35, "HSE06-D3": -1.5, "ωB97M-V": -1.62}, {"member": "fluorinated rutile SnO₂(110), with 4.7 terminal F and 4.7 bridging F per nm²", "note": "0.8 per nm²; no bond to the surface; its class is unchecked against measurements", "r²SCAN+rVV10": -0.4, "rev-vdW-DF2": -0.23, "RPBE-D3": -0.28, "HSE06-D3": -0.41, "ωB97M-V": -0.37}, {"member": "fluorinated hexagonal La₂O₃(0001), with 15.0 F per nm²", "note": "0.8 per nm²; W bonded to the surface's F at 2.08 Å; counted from a metastable form of the clean slab; its class is unchecked against measurements", "r²SCAN+rVV10": -0.76, "rev-vdW-DF2": -0.28, "RPBE-D3": 0.19, "HSE06-D3": -0.64, "ωB97M-V": -0.73}, {"member": "fluorinated monoclinic HfO₂(-111), with 18.3 F per nm²", "note": "0.8 per nm²; F bonded to the surface's Hf at 2.40 Å, with 1 Hf–F bond of the slab opened; counted from a metastable form of the clean slab; its class is unchecked against measurements", "r²SCAN+rVV10": -0.52, "rev-vdW-DF2": -0.27, "RPBE-D3": -0.19, "HSE06-D3": -0.55, "ωB97M-V": -0.49}], "agreement": {"margin": 0.05, "all methods": {"on_each_member's_sign": {"agree": 10, "disagree": 2}, "on_each_pair's_order": {"agree": 22, "disagree": 32, "too_close_to_tell": 12}}, "rev-vdW-DF2 against r²SCAN+rVV10": {"on_each_member's_sign": {"agree": 12, "disagree": 0}, "on_each_pair's_order": {"agree": 41, "disagree": 8, "too_close_to_tell": 17}, "mean_difference": 0.373, "mean_absolute_difference_as_percent_of_the_mean_size": 44.5, "mean_absolute_difference_in_changes_between_members_as_percent_of_their_mean_size": 43.5}, "RPBE-D3 against r²SCAN+rVV10": {"on_each_member's_sign": {"agree": 10, "disagree": 2}, "on_each_pair's_order": {"agree": 22, "disagree": 32, "too_close_to_tell": 12}, "mean_difference": 0.592, "mean_absolute_difference_as_percent_of_the_mean_size": 71.0, "mean_absolute_difference_in_changes_between_members_as_percent_of_their_mean_size": 90.1}, "HSE06-D3 against r²SCAN+rVV10": {"on_each_member's_sign": {"agree": 12, "disagree": 0}, "on_each_pair's_order": {"agree": 54, "disagree": 1, "too_close_to_tell": 11}, "mean_difference": 0.0683, "mean_absolute_difference_as_percent_of_the_mean_size": 13.7, "mean_absolute_difference_in_changes_between_members_as_percent_of_their_mean_size": 23.7}, "ωB97M-V against r²SCAN+rVV10": {"on_each_member's_sign": {"agree": 12, "disagree": 0}, "on_each_pair's_order": {"agree": 60, "disagree": 0, "too_close_to_tell": 6}, "mean_difference": 0.0417, "mean_absolute_difference_as_percent_of_the_mean_size": 5.0, "mean_absolute_difference_in_changes_between_members_as_percent_of_their_mean_size": 5.6}}}]}